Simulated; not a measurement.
{"formula": "Ca2Ni3N2", "space_group": "Cmce", "property": "Bader charges", "method": {"name": "r²SCAN, with Bader's analysis of the density", "program": "our DFT code", "known_error": "In our tests on over 100 crystals, our DFT code's and VASP's mean charges of an element differed by 0.01 e in the median, and by about 0.3 e at most, in perchlorates, where our DFT code's match a calculation with all the electrons."}, "notes": ["A Bader charge is not an oxidation state: in a salt it's usually smaller, and in an alloy it also counts how the atoms share the space.", "Our own script averages the atoms' charges, and gives any maximum of the density on a bond between two like atoms of a non-metal or metalloid to those atoms.", "Electrons between the atoms, as in an electride, count as an atom's unless the density has a maximum there.", "The remaining notes are on the crystal's structure and ground state.", "r²SCAN can give a metal moments that are too large, or that the real one lacks, and can choose the wrong order."], "caution": "The crystal's structure or ground state is in some doubt; see the notes after the results.", "structure": {"cell": {"a": 7.106, "b": 9.016, "c": 6.75}, "sites": [["Ca", "8f", 0, 0.1704, 0.4053], ["Ni", "4a", 0, 0, 0], ["Ni", "8e", 0.25, 0.4186, 0.25], ["N", "8f", 0, 0.0785, 0.7452]], "relaxed_in": "r²SCAN", "starting_structure": "a guess, made by putting other elements into another crystal's structure, and relaxing or resizing it with learned potentials"}, "values": {"mean_charges_e": {"Ca": 1.43, "Ni": 0.05, "N": -1.5}, "mean_basin_volumes_Å3": {"Ca": 13.7, "Ni": 18.7, "N": 12.2}}, "ground_state": {"method": "r²SCAN", "program": "our DFT code", "energy_above_hull_meV_per_atom": 56, "magnetic_order": "antiferromagnetic", "kind_of_order_is_decided_in_this_method": false}, "notes_on_the_results": {"notes": ["The remaining notes are on the crystal's structure and ground state.", "The magnetic order is undecided, since the lowest states are too close to rank with confidence.", "Without a U, r²SCAN may turn an insulating nitride with moments into a metal: in our tests HSE06 opened a gap of over 0.3 eV in 12 of 40 such metals."]}, "run_times": {"this_property": ["Our DFT code, r²SCAN single point with Bader charges (28 atoms, 216 k-points, spin-polarised): 2.5 min on 16 vCPUs (Intel Xeon)."]}}